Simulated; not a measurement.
{"material": "Im-3m Nb(100) on Pnma Sr₃SiO(010)", "family": "metals on semiconductors and insulators", "design": {"substrate": "Sr3SiO", "film": "Nb", "fit": 1}, "method": "One abrupt interface between two stoichiometric slabs in vacuum, at 0 K, with the film strained to the substrate. Indices are on the axes of each space group's standard setting. Each crystal was relaxed beforehand in r²SCAN+rVV10 in VASP. The learned potential PET-MAD ranked its faces and endings, and with D3 chose the arrangement, and but for magnetic metals and some other magnets set the film's thinning and inner displacements and each slab's far face, which DFT holds as they are. r²SCAN+rVV10 in our DFT code (PAW, 480 eV, dipole correction) relaxed up to 6 Å on each side of the interface, and the same atoms of each slab alone, for up to three pairs of endings. The values are those of the pair with the highest work of separation less the cost of its two cuts, which is the potential's less what the bare slabs gain in DFT. Band edges are those of the unstrained bulk crystals in HSE06, plus any spin–orbit shift from r²SCAN in VASP, lined up by the atoms' potentials in each slab's middle, and followed to the interface along any field there.", "check_against_measurements": {"summary": "The barriers were compared with published measurements on 249 pairs, whatever face was measured and with a pair's two barriers related by its measured gap, and were 0.45 eV off for electrons and 0.53 for holes (root mean square), with the largest misses on wide gaps. Their differences between two substrates under one metal beat predicting none, though for electrons only narrowly without the gaps of over 5 eV, but those between two metals on one substrate didn't: they were 0.44 eV off against 0.38, though 70% of those measured at 0.2 eV or more had the right sign. The works were compared with those of 62 pairs, mostly from liquid drops on ceramics or glass and then raised by 28% (the median by which the solid metals' calculated surface energies exceed their liquids' measured surface tensions), and were 0.76 J/m² too high on average, most of all on nitrides, SiC and diamond, and their differences were worse than predicting none (1.04 against 0.54 J/m²). The dipole is unchecked. Where two metals' barriers were calculated to differ by 0.65 eV or more, the measured difference was typically a third of that, so a ranking of metals is the calculation's, and may not hold in real contacts. The 25 electron barriers that were calculated at 0.6 eV or less, with 1.5 eV or more for holes, were 0.5 eV too low on average. About a fifth of the library was added after this comparison: most of its magnets, ordered alloys and semimetals, every crystal of over 24 atoms, and those with Pr, Nd or a noble gas. Eleven electron barriers with those metals, seven of them Cr's, were then 0.77 eV off, or 0.43 without Cr on BN, which was 2.2 eV too low. Three more were stopped unfinished.", "properties": {"electron barrier": {"bar": "missed, with an error in a change of substrate of 0.63 eV, against a bar of 0.40 and 1.31 for predicting no change", "least_change_taken_as_resolved": "0.65 eV"}, "hole barrier": {"bar": "missed, with an error in a change of substrate of 0.80 eV, against a bar of 0.40 and 1.71 for predicting no change", "least_change_taken_as_resolved": "0.8 eV"}}, "failed": {"a barrier's change between two metals on one substrate": "an error of 0.44 eV, against a bar of 0.40 and 0.38 for predicting no change", "work of separation": "an error in a change of 1.04 J/m², against a bar of 0.45 and 0.54 for predicting no change"}}, "known_limit": "Against measurements of liquid metals on crystals with a gap, this method's works of separation did worse than predicting no change. They are those of ideal, clean faces, and can be many times the measured ones, above all on diamond, SiC and nitrides.", "warnings": ["Nothing tests how far the two crystals would react in time, or whether this interface could be grown. Other faces, endings or oxygen contents can give very different values."], "caution": "Some of these results are doubtful; see the notes after them.", "substrate": {"formula": "Sr3SiO", "space_group": "Pnma", "lattice_lengths_A": [7.107, 10.057, 7.12], "face": "(010)", "cells_in_the_ending": 1, "outer_planes_before_relaxing": "Sr₂O, Sr₂Si₂ at 2.5 Å (the cut goes through a plane of Sr₄O₂, and leaves it partly filled, with Sr₂O)", "on_the_relaxed_bare_face": "each element's outermost atom lies at a depth of 0.0 Å for O, 0.2 Å for Sr and 2.4 Å for Si", "hse06_gap_eV": 0.68, "r2scan_rvv10_gap_without_spin_orbit_coupling_eV": 0.47, "spin_orbit_coupling_included": true, "bare_ionisation_energy_eV": 2.27, "bare_electron_affinity_eV": 1.59}, "film": {"formula": "Nb", "space_group": "Im-3m", "lattice_lengths_A": [3.294, 3.294, 3.294], "face": "(100)", "cells_in_the_ending": 1, "outer_planes_before_relaxing": "Nb, Nb at 1.6 Å", "note": "The lattice lengths are the unstrained crystal's, and the bare levels the strained film's.", "bare_work_function_eV": 3.97}, "fit": "5 cells of Nb(100) on 1 of Sr₃SiO(010), with [012] along [100], in 50.6 Å² and 85 atoms; the film is strained by −3.3% and −3.5% in the plane and +4.0% along its normal", "values": {"electron_barrier_eV": 0.58, "hole_barrier_eV": 0.11, "work_of_separation_J_per_m2": 1.44, "shortest_distance_across_A": 2.15, "interface_dipole_eV": 1.8}, "standard_errors": {"electron_barrier_eV": 0.2, "hole_barrier_eV": 0.2, "interface_dipole_eV": 0.2}, "definitions": {"electron_barrier_eV": "The substrate's conduction edge less the Fermi level.", "hole_barrier_eV": "The Fermi level less the substrate's valence edge.", "work_of_separation_J_per_m2": "The energy to part the interface into two relaxed slabs, with the film still strained.", "shortest_distance_across_A": "The shortest distance between an atom of the substrate and one of the film.", "interface_dipole_eV": "How far joining raises the film's levels against the substrate's, from where a common vacuum level puts them.", "standard_errors": "Rough allowances for tied endings, a field in a slab, charge in r²SCAN's bands or a semimetal's gap on the k-mesh. They aren't statistical, and leave out the method's own error."}, "search": ["the learned potential PET-MAD, with D3's dispersion, relaxed 32 placings, and has a work of separation of 1.47 J/m² for this one", "Sr₃SiO ends, before relaxing and in one cell of its face, in Sr₂O, Sr₂Si₂ at 2.5 Å (the cut goes through a plane of Sr₄O₂, and leaves it partly filled, with Sr₂O)"], "other_endings": [], "bonding": "shortest distance across 2.15 Å (Nb–O, the film's atom first); contacts within 1.17 times their covalent radii and 0.7 Å of both atoms' shortest: Nb–O 4.0 per nm² at 2.15–2.18 Å, Nb–Sr 7.9 per nm² at 3.04–3.69 Å", "structure": {"cell_A": [[7.107, 0.0, 0.0], [0.0, 7.12, 0.0], [0.0, 0.0, 50.4]], "symbols": "O Sr Sr Sr Sr Si Si Sr Sr O O Sr Sr Sr Sr Si Si Sr Sr O O Sr Sr Sr Sr Si Si Sr Sr O O Sr Sr Sr Sr Si Si Sr Sr O O Sr Sr Sr Sr Si Si Sr Sr O Nb Nb Nb Nb Nb Nb Nb Nb Nb Nb Nb Nb Nb Nb Nb Nb Nb Nb Nb Nb Nb Nb Nb Nb Nb Nb Nb Nb Nb Nb Nb Nb Nb Nb Nb", "substrate_atoms": 50, "positions_from_the_learned_potential_A": [[3.63, 3.91, 6.88], [2.03, 5.37, 7.13], [5.49, 5.0, 7.08], [7.01, 0.6, 9.19], [3.47, 2.8, 8.92], [3.83, 6.9, 9.22], [0.22, 3.66, 9.26], [5.52, 5.11, 11.35], [1.99, 5.5, 11.33], [0.02, 0.05, 11.66], [3.57, 3.51, 11.73], [1.6, 1.99, 12.01], [5.12, 1.58, 12.01], [0.04, 6.72, 14.21], [3.6, 3.96, 14.21], [3.44, 0.02, 14.21], [6.99, 3.54, 14.21], [5.15, 1.6, 16.43], [1.6, 1.96, 16.43], [3.55, 3.56, 16.72], [0.0, 0.0, 16.72], [1.95, 5.52, 17.01], [5.51, 5.16, 17.01], [7.06, 0.4, 19.24], [3.51, 3.16, 19.24], [3.67, 7.1, 19.24], [0.12, 3.58, 19.24], [5.51, 5.16, 21.46], [1.95, 5.52, 21.46], [0.0, 0.0, 21.75], [3.55, 3.56, 21.75], [1.6, 1.96, 22.04], [5.15, 1.6, 22.04], [0.04, 6.72, 24.26], [3.6, 3.96, 24.26], [3.44, 0.02, 24.26], [6.99, 3.54, 24.26], [5.18, 1.63, 26.49], [1.6, 1.96, 26.46], [3.55, 3.52, 26.79], [0.01, 0.05, 26.77], [1.93, 5.53, 27.09], [5.47, 5.2, 27.08], [6.97, 0.72, 29.54], [3.39, 2.84, 29.41], [3.78, 6.99, 29.18], [0.17, 3.65, 29.06], [5.45, 4.97, 31.11], [1.91, 5.4, 31.08], [3.34, 3.63, 31.78], [2.38, 2.08, 43.52], [4.51, 2.79, 41.93], [5.22, 0.65, 40.24], [4.51, 2.78, 38.52], [5.15, 0.61, 36.83], [4.53, 2.73, 35.15], [4.95, 0.63, 33.35], [3.8, 4.92, 43.52], [5.93, 5.63, 41.93], [6.64, 3.5, 40.24], [5.93, 5.63, 38.52], [6.67, 3.51, 36.84], [5.93, 5.61, 35.04], [6.83, 3.09, 33.43], [6.64, 3.5, 43.52], [1.67, 4.21, 41.93], [2.38, 2.07, 40.24], [1.67, 4.21, 38.52], [2.41, 2.08, 36.86], [1.63, 4.22, 35.07], [2.45, 2.2, 33.08], [0.96, 6.35, 43.52], [3.09, 7.06, 41.93], [3.8, 4.92, 40.24], [3.09, 7.06, 38.52], [3.8, 4.91, 36.8], [3.01, 7.06, 35.06], [3.76, 4.73, 33.63], [5.22, 0.65, 43.52], [0.25, 1.36, 41.93], [0.96, 6.35, 40.24], [0.25, 1.36, 38.52], [0.94, 6.35, 36.81], [0.23, 1.38, 35.24], [0.66, 6.83, 33.46]], "relaxed_positions_A": [[3.63, 3.91, 6.88], [2.03, 5.37, 7.13], [5.49, 5.0, 7.08], [7.01, 0.6, 9.19], [3.47, 2.8, 8.92], [3.83, 6.9, 9.22], [0.22, 3.66, 9.26], [5.52, 5.11, 11.35], [1.99, 5.5, 11.33], [0.02, 0.05, 11.66], [3.57, 3.51, 11.73], [1.6, 1.99, 12.01], [5.12, 1.58, 12.01], [0.04, 6.72, 14.21], [3.6, 3.96, 14.21], [3.44, 0.02, 14.21], [6.99, 3.54, 14.21], [5.15, 1.6, 16.43], [1.6, 1.96, 16.43], [3.55, 3.56, 16.72], [0.0, 0.0, 16.72], [1.95, 5.52, 17.01], [5.51, 5.16, 17.01], [7.06, 0.4, 19.24], [3.51, 3.16, 19.24], [3.67, 7.1, 19.24], [0.12, 3.58, 19.24], [5.51, 5.16, 21.46], [1.95, 5.52, 21.46], [0.0, 0.0, 21.75], [3.55, 3.56, 21.75], [1.6, 1.96, 22.04], [5.15, 1.6, 22.04], [0.04, 6.72, 24.26], [3.6, 3.96, 24.26], [3.44, 0.02, 24.26], [6.99, 3.54, 24.26], [5.23, 1.68, 26.45], [1.64, 1.92, 26.44], [3.55, 3.53, 26.77], [0.0, 0.05, 26.77], [1.89, 5.49, 27.06], [5.44, 5.25, 27.05], [7.0, 0.73, 29.52], [3.44, 2.85, 29.36], [3.74, 6.99, 29.17], [0.14, 3.66, 29.04], [5.42, 5.02, 31.08], [1.9, 5.37, 31.07], [3.35, 3.57, 31.75], [2.35, 2.07, 43.52], [4.49, 2.78, 41.93], [5.2, 0.65, 40.24], [4.49, 2.78, 38.53], [5.15, 0.6, 36.82], [4.49, 2.68, 35.15], [5.01, 0.68, 33.32], [3.78, 4.92, 43.52], [5.91, 5.63, 41.93], [6.62, 3.49, 40.24], [5.91, 5.63, 38.53], [6.63, 3.49, 36.84], [5.87, 5.61, 35.12], [6.86, 3.16, 33.46], [6.62, 3.5, 43.52], [1.64, 4.21, 41.93], [2.35, 2.07, 40.24], [1.64, 4.2, 38.53], [2.36, 2.04, 36.85], [1.61, 4.15, 35.1], [2.48, 2.07, 33.08], [0.93, 6.34, 43.52], [3.07, 7.05, 41.93], [3.78, 4.92, 40.24], [3.07, 7.05, 38.53], [3.77, 4.9, 36.77], [2.99, 6.99, 35.02], [3.74, 4.59, 33.6], [5.2, 0.65, 43.52], [0.22, 1.36, 41.93], [0.93, 6.34, 40.24], [0.22, 1.36, 38.53], [0.92, 6.33, 36.8], [0.25, 1.34, 35.19], [0.59, 6.65, 33.49]], "largest_force_eV_per_A": 0.061}, "notes_on_the_results": {"warnings": ["Alone, the slab of Sr₃SiO has states deep in its gap, as a face that isn't fully reconstructed does. Its bare levels, the dipole and the work may therefore be far from a real surface's, and so may the line-up where the crystals hardly bond.", "The Fermi level has reached r²SCAN's own valence band, whose carriers hold it back, so the barriers are less sure. The edges are read just behind the relaxed atoms."]}, "run_times": ["structure search with the learned potential PET-MAD and D3 (85 atoms): 126 s on 16 vCPUs (AMD EPYC).", "r²SCAN+rVV10 potentials and edges of a bulk crystal in our DFT code (20 atoms): 8 s on 16 vCPUs (AMD EPYC).", "HSE06 band edges of a bulk crystal in our DFT code (20 atoms): 11 s on 60 vCPUs (AMD EPYC).", "r²SCAN+rVV10 relaxation of a slab in our DFT code, 3 runs (35 to 85 atoms): 21 to 147 s each on 16 vCPUs (AMD EPYC, Intel Xeon).", "r²SCAN+rVV10 single point of a slab in our DFT code, 2 runs (50 to 85 atoms): 77 to 257 s each on 16 vCPUs (AMD EPYC).", "r²SCAN+rVV10 single point of a slab in our DFT code (35 atoms): 70 s on 16 vCPUs (AMD EPYC)."]}